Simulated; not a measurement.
{"formula": "BaN", "space_group": "C2/m", "property": "altermagnetism and spin splitting", "method": {"name": "r²SCAN+rVV10", "program": "our DFT code", "known_error": "Its classing of a given order agreed with a second analysis for all 137 antiferromagnets in our tests, so it is as sure as the calculated order and structure."}, "notes": ["These values belong to the calculated collinear order, which may well not be the real one, and another order would have others.", "The remaining notes are on the crystal's structure and ground state.", "r²SCAN+rVV10 can choose the wrong magnetic order, or give one to a crystal that really has none."], "caution": "The crystal's structure or ground state is in some doubt; see the notes after the results.", "values": {"is_altermagnet": false, "largest_spin_moment_within_a_sphere_μB": 0.23}, "structure": {"cell": {"a": 14.244, "b": 3.953, "c": 6.813, "beta": 91.01}, "sites": [["Ba", "4i", 0.1443, 0, 0.4104], ["Ba", "4i", 0.3577, 0, 0.0912], ["N", "4i", 0.238, 0, 0.7521], ["N", "4i", 0.4846, 0, 0.4151]], "relaxed_in": "r²SCAN+rVV10", "starting_structure": "a guess, made by putting other elements into another crystal's structure, and relaxing or resizing it with learned potentials"}, "ground_state": {"method": "r²SCAN+rVV10", "program": "our DFT code", "energy_above_hull_meV_per_atom": 22, "magnetic_order": "antiferromagnetic"}, "notes_on_the_results": {"notes": ["In the calculated order, spins are parallel out to 1.23 Å, and opposed in all of the N2–N2 pairs at 3.95 Å and in all at 4.14 Å. An element's sites are numbered as they come in the structure. The real crystal's pattern can be another.", "It isn't an altermagnet, since a translation takes one spin's atoms to the other's, which makes the two spins' bands the same at every k-point. None of the orders that were searched is one.", "The remaining notes are on the crystal's structure and ground state.", "Only estimates put some other structures of this formula higher, so one may still be lower. They rest partly on a stored DFT result in VASP's r²SCAN, shifted by a fit to the scale of our DFT code's r²SCAN+rVV10, and partly on a structure that a learned potential relaxed, and DFT didn't.", "Where a spin is spread over several atoms, as here, the gap in r²SCAN+rVV10 was typically about half of HSE06's in our tests."]}}